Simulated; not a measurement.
{"material": "P2₁/m HfS₃(001) on F-43m CdTe(110)", "family": "junctions of semiconductors and insulators", "design": {"substrate": "CdTe", "film": "HfS3", "fit": 1}, "method": "One abrupt interface between two stoichiometric slabs in vacuum, at 0 K, with the film strained to the substrate. Indices are on the axes of each space group's standard setting. Each crystal was relaxed beforehand in r²SCAN+rVV10 in VASP. The learned potential PET-MAD ranked its faces and endings, and with D3 chose the arrangement, and but for magnetic metals and some other magnets set the film's thinning and inner displacements and each slab's far face, which DFT holds as they are. r²SCAN+rVV10 in our DFT code (PAW, 480 eV, dipole correction) relaxed up to 6 Å on each side of the interface, and the same atoms of each slab alone, for up to three pairs of endings. The values are those of the pair with the highest work of separation less the cost of its two cuts, which is the potential's less what the bare slabs gain in DFT. Band edges are those of the unstrained bulk crystals in HSE06, plus any spin–orbit shift from r²SCAN in VASP, lined up by the atoms' potentials in each slab's middle, and followed to the interface along any field there.", "check_against_measurements": {"summary": "The valence offsets were compared with published measurements on 103 pairs, whatever face was measured, and the conduction offsets on 40, many of them derived from measured gaps. They were 0.91 and 0.93 eV off (root mean square). Half of the valence offsets were within 0.38 eV, but 19 missed by over 1 eV, and the worst by 3.9 eV. Sorted afterwards, those with a face that is said to be made neutral by a partly filled plane, or with a warning of a field, did no better than predicting no change, and those with a gap of over 6 eV were about 1.2 eV off. The work and the dipole are unchecked. About a fifth of the library was added after this comparison: most of its magnets, ordered alloys and semimetals, every crystal of over 24 atoms, and those with Pr, Nd or a noble gas.", "properties": {"valence offset": {"bar": "missed, with a mean error in a change of 0.92 eV, against a bar of 0.35 and 1.76 for predicting no change", "least_change_taken_as_resolved": "0.95 eV"}, "conduction offset": {"bar": "missed, with a mean error in a change of 0.70 eV, against a bar of 0.35 and 1.42 for predicting no change", "least_change_taken_as_resolved": "0.95 eV"}}}, "known_limit": "Our DFT code often warns that a k-mesh, which is shifted off Γ, lacks the crystal's symmetry. For 107 bulk crystals with that warning, the HSE06 gaps were within 0.1 eV of VASP's. Its effect on the slabs is untested.", "warnings": ["Nothing tests how far the two crystals would react in time, or whether this interface could be grown. Other faces, endings or oxygen contents can give very different values."], "substrate": {"formula": "CdTe", "space_group": "F-43m", "lattice_lengths_A": [6.527, 6.527, 6.527], "face": "(110)", "cells_in_the_ending": 1, "outer_planes_before_relaxing": "CdTe, CdTe at 2.3 Å", "on_the_relaxed_bare_face": "each element's outermost atom lies at a depth of 0.0 Å for Te and 0.8 Å for Cd", "hse06_gap_eV": 1.29, "r2scan_rvv10_gap_without_spin_orbit_coupling_eV": 1.17, "spin_orbit_coupling_included": true, "bare_ionisation_energy_eV": 5.46, "bare_electron_affinity_eV": 4.17}, "film": {"formula": "HfS3", "space_group": "P2_1/m", "lattice_lengths_A": [5.096, 3.591, 8.996], "face": "(001)", "cells_in_the_ending": 1, "outer_planes_before_relaxing": "S₂, Hf at 1.6 Å, S at 2.5 Å", "on_the_relaxed_bare_face": "each element's outermost atom lies at a depth of 0.0 Å for S and 1.5 Å for Hf", "note": "The lattice lengths are the unstrained crystal's, and the bare levels the strained film's.", "hse06_gap_eV": 1.94, "r2scan_rvv10_gap_without_spin_orbit_coupling_eV": 1.41, "spin_orbit_coupling_included": true, "bare_ionisation_energy_eV": 6.7, "bare_electron_affinity_eV": 4.76}, "fit": "3 cells of HfS₃(001) on 2 of CdTe(110), with [1-10] along [001], in 60.2 Å² and 112 atoms; the film is strained by +4.9% and +4.6% in the plane and −2.7% along its normal", "values": {"valence_offset_eV": -1.33, "conduction_offset_eV": -0.68, "work_of_separation_J_per_m2": 0.2, "shortest_distance_across_A": 3.72, "interface_dipole_eV": -0.09, "alignment": "staggered (type II), with the lower conduction edge in HfS₃ and the higher valence edge in CdTe"}, "standard_errors": {}, "definitions": {"valence_offset_eV": "The film's valence edge less the substrate's.", "conduction_offset_eV": "The film's conduction edge less the substrate's.", "work_of_separation_J_per_m2": "The energy to part the interface into two relaxed slabs, with the film still strained.", "shortest_distance_across_A": "The shortest distance between an atom of the substrate and one of the film.", "interface_dipole_eV": "How far joining raises the film's levels against the substrate's, from where a common vacuum level puts them."}, "search": ["the learned potential PET-MAD, with D3's dispersion, relaxed 32 placings, and has a work of separation of 0.20 J/m² for this one", "CdTe ends, before relaxing and in one cell of its face, in CdTe, CdTe at 2.3 Å", "HfS₃ ends, before relaxing and in one cell of its face, in S₂, Hf at 1.6 Å, S at 2.5 Å"], "other_endings": [], "bonding": "shortest distance across 3.72 Å (S–Te, the film's atom first); contacts within 1.17 times their covalent radii and 0.7 Å of both atoms' shortest: none", "structure": {"cell_A": [[0.0, 6.527, 0.0], [-9.23, 0.0, 0.0], [0.0, 0.0, 60.48]], "symbols": "Cd Te Cd Te Cd Te Cd Te Cd Te Cd Te Cd Te Cd Te Cd Te Cd Te Cd Te Cd Te Cd Te Cd Te Cd Te Cd Te Cd Te Cd Te Cd Te Cd Te S S Hf S S Hf S S S S Hf S S Hf S S S S Hf S S Hf S S S S Hf S S Hf S S S S Hf S S Hf S S S S Hf S S Hf S S S S Hf S S Hf S S S S Hf S S Hf S S S S Hf S S Hf S S", "substrate_atoms": 40, "positions_from_the_learned_potential_A": [[-2.31, 3.73, 7.41], [-4.62, 5.04, 6.61], [-4.62, 6.46, 9.03], [-2.31, 1.58, 9.15], [-2.31, 3.26, 11.42], [-4.62, 4.9, 11.42], [-4.62, 6.53, 13.72], [-2.31, 1.63, 13.72], [-2.31, 3.26, 16.03], [-4.62, 4.9, 16.03], [-4.62, 0.0, 18.34], [-2.31, 1.63, 18.34], [-2.31, 3.26, 20.65], [-4.62, 4.9, 20.65], [-4.62, 0.0, 22.95], [-2.31, 1.63, 22.95], [-2.3, 3.21, 25.33], [-4.61, 4.85, 25.22], [-4.6, 0.44, 27.02], [-2.28, 1.76, 27.71], [-6.93, 3.73, 7.41], [-0.0, 5.04, 6.61], [-0.0, 6.46, 9.03], [-6.93, 1.58, 9.15], [-6.92, 3.26, 11.42], [0.0, 4.9, 11.42], [-9.23, 6.53, 13.72], [-6.92, 1.63, 13.72], [-6.92, 3.26, 16.03], [-9.23, 4.9, 16.03], [0.0, 0.0, 18.34], [-6.92, 1.63, 18.34], [-6.92, 3.26, 20.65], [0.0, 4.9, 20.65], [0.0, 0.0, 22.95], [-6.92, 1.63, 22.95], [-6.91, 3.2, 25.35], [-9.22, 4.85, 25.22], [-9.19, 0.44, 27.01], [-6.89, 1.79, 27.75], [-5.45, 3.75, 53.87], [-7.33, 1.1, 53.86], [-0.24, 1.33, 52.36], [-7.93, 3.51, 51.5], [-7.93, 0.24, 50.57], [-6.39, 2.42, 49.71], [-8.54, 2.66, 48.21], [-7.34, 4.34, 48.19], [-7.82, 0.42, 45.21], [-6.62, 2.1, 45.19], [-8.76, 2.34, 43.7], [-7.22, 4.52, 42.83], [-7.22, 1.25, 41.89], [-5.68, 3.43, 41.03], [-7.83, 3.66, 39.54], [-0.47, 1.0, 39.51], [-7.11, 1.42, 36.53], [-5.9, 3.11, 36.51], [-8.05, 3.34, 35.02], [-0.36, 1.17, 34.15], [-6.51, 2.26, 33.22], [-8.04, 0.09, 32.37], [-7.11, 4.69, 30.84], [-9.01, 2.04, 30.88], [-8.53, 5.93, 53.87], [-1.18, 3.27, 53.86], [-3.32, 3.51, 52.36], [-1.78, 5.69, 51.5], [-1.78, 2.42, 50.57], [-0.24, 4.6, 49.71], [-2.38, 4.83, 48.21], [-1.18, 6.52, 48.19], [-1.67, 2.59, 45.21], [-0.46, 4.28, 45.19], [-2.61, 4.51, 43.7], [-1.07, 0.16, 42.83], [-1.07, 3.42, 41.89], [-8.76, 5.6, 41.03], [-1.67, 5.84, 39.54], [-3.55, 3.18, 39.51], [-0.96, 3.6, 36.53], [-8.98, 5.28, 36.51], [-1.9, 5.52, 35.02], [-3.43, 3.35, 34.16], [-0.36, 4.43, 33.22], [-1.9, 2.26, 32.36], [-0.92, 0.31, 30.86], [-2.85, 4.2, 30.85], [-2.37, 1.58, 53.87], [-4.26, 5.45, 53.86], [-6.39, 5.68, 52.36], [-4.85, 1.33, 51.5], [-4.86, 4.6, 50.57], [-3.32, 0.25, 49.71], [-5.46, 0.48, 48.21], [-4.26, 2.17, 48.19], [-4.75, 4.77, 45.21], [-3.54, 6.45, 45.19], [-5.68, 0.16, 43.7], [-4.14, 2.34, 42.83], [-4.15, 5.6, 41.89], [-2.6, 1.25, 41.03], [-4.75, 1.49, 39.54], [-6.63, 5.35, 39.51], [-4.04, 5.77, 36.53], [-2.83, 0.93, 36.51], [-4.97, 1.17, 35.02], [-6.51, 5.52, 34.16], [-3.43, 0.08, 33.22], [-4.97, 4.44, 32.37], [-4.05, 2.51, 30.87], [-5.89, 6.37, 30.87]], "relaxed_positions_A": [[-2.31, 3.73, 7.41], [-4.62, 5.04, 6.61], [-4.62, 6.46, 9.03], [-2.31, 1.58, 9.15], [-2.31, 3.26, 11.42], [-4.62, 4.9, 11.42], [-4.62, 6.53, 13.72], [-2.31, 1.63, 13.72], [-2.31, 3.26, 16.03], [-4.62, 4.9, 16.03], [-4.62, 0.0, 18.34], [-2.31, 1.63, 18.34], [-2.31, 3.26, 20.65], [-4.62, 4.9, 20.65], [-4.62, 0.0, 22.95], [-2.31, 1.63, 22.95], [-2.3, 3.22, 25.32], [-4.61, 4.85, 25.22], [-4.6, 0.44, 27.0], [-2.28, 1.77, 27.7], [-6.93, 3.73, 7.41], [-0.0, 5.04, 6.61], [-0.0, 6.46, 9.03], [-6.93, 1.58, 9.15], [-6.92, 3.26, 11.42], [0.0, 4.9, 11.42], [-9.23, 6.53, 13.72], [-6.92, 1.63, 13.72], [-6.92, 3.26, 16.03], [-9.23, 4.9, 16.03], [0.0, 0.0, 18.34], [-6.92, 1.63, 18.34], [-6.92, 3.26, 20.65], [0.0, 4.9, 20.65], [0.0, 0.0, 22.95], [-6.92, 1.63, 22.95], [-6.91, 3.19, 25.34], [-9.21, 4.85, 25.22], [-9.18, 0.45, 27.0], [-6.89, 1.79, 27.76], [-5.45, 3.75, 53.89], [-7.34, 1.1, 53.88], [-0.24, 1.33, 52.39], [-7.93, 3.51, 51.52], [-7.94, 0.25, 50.59], [-6.4, 2.42, 49.73], [-8.54, 2.66, 48.23], [-7.34, 4.35, 48.21], [-7.83, 0.42, 45.23], [-6.62, 2.1, 45.21], [-8.76, 2.34, 43.72], [-7.22, 4.52, 42.85], [-7.23, 1.25, 41.91], [-5.68, 3.43, 41.05], [-7.83, 3.66, 39.56], [-0.48, 1.0, 39.53], [-7.12, 1.42, 36.55], [-5.91, 3.11, 36.53], [-8.05, 3.34, 35.04], [-0.36, 1.17, 34.18], [-6.52, 2.26, 33.23], [-8.04, 0.09, 32.38], [-7.11, 4.69, 30.84], [-9.01, 2.03, 30.88], [-8.53, 5.93, 53.89], [-1.18, 3.27, 53.88], [-3.32, 3.51, 52.39], [-1.78, 5.69, 51.52], [-1.78, 2.42, 50.59], [-0.24, 4.6, 49.73], [-2.39, 4.83, 48.23], [-1.19, 6.52, 48.21], [-1.67, 2.59, 45.23], [-0.47, 4.28, 45.21], [-2.61, 4.51, 43.72], [-1.07, 0.17, 42.85], [-1.07, 3.43, 41.91], [-8.76, 5.6, 41.05], [-1.68, 5.84, 39.56], [-3.55, 3.18, 39.53], [-0.96, 3.6, 36.55], [-8.98, 5.28, 36.53], [-1.9, 5.52, 35.04], [-3.44, 3.35, 34.18], [-0.36, 4.43, 33.23], [-1.91, 2.26, 32.38], [-0.93, 0.31, 30.87], [-2.85, 4.19, 30.85], [-2.38, 1.58, 53.89], [-4.26, 5.45, 53.88], [-6.4, 5.68, 52.39], [-4.86, 1.34, 51.52], [-4.86, 4.6, 50.59], [-3.32, 0.25, 49.73], [-5.46, 0.48, 48.23], [-4.26, 2.17, 48.21], [-4.75, 4.77, 45.23], [-3.54, 6.45, 45.21], [-5.69, 0.16, 43.72], [-4.15, 2.34, 42.85], [-4.15, 5.6, 41.91], [-2.61, 1.25, 41.05], [-4.75, 1.49, 39.56], [-6.63, 5.35, 39.53], [-4.04, 5.78, 36.55], [-2.83, 0.93, 36.53], [-4.98, 1.17, 35.04], [-6.51, 5.52, 34.18], [-3.44, 0.08, 33.23], [-4.98, 4.43, 32.37], [-4.05, 2.49, 30.88], [-5.89, 6.37, 30.87]], "largest_force_eV_per_A": 0.011}, "notes_on_the_results": {"warnings": ["In the slab of HfS₃, the elements' potentials have shifted from the bulk's by amounts that differ by 0.42 eV, and their mean places its edges."]}, "run_times": ["structure search with the learned potential PET-MAD and D3 (112 atoms): 180 s on 16 vCPUs (AMD EPYC).", "r²SCAN+rVV10 potentials and edges of a bulk crystal in our DFT code, 2 runs (2 to 8 atoms): 4 to 7 s each on 16 vCPUs (AMD EPYC, Intel Xeon).", "HSE06 band edges of a bulk crystal in our DFT code, 2 runs (2 to 8 atoms): 9 to 13 s each on 16 vCPUs (AMD EPYC, Intel Xeon).", "r²SCAN+rVV10 relaxation of a slab in our DFT code, 3 runs (40 to 112 atoms): 62 to 329 s each on 16 vCPUs (AMD EPYC, Intel Xeon).", "r²SCAN+rVV10 single point of a slab in our DFT code, 3 runs (40 to 112 atoms): 22 to 123 s each on 16 vCPUs (AMD EPYC, Intel Xeon)."]}